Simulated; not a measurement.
{"formula": "Ca5Mo2N7", "space_group": "P-1", "property": "elastic stiffness", "method": {"name": "r²SCAN, from the stresses under strains of about 1% with the atoms relaxed, at 0 K", "program": "dft", "known_error": "In our tests of r²SCAN on semiconductors and insulators without moments, the bulk modulus was typically 6% from the measured one (167 crystals), and the shear modulus 4%, mostly too high (57)."}, "notes": ["The constants are the independent ones, in Voigt's notation, with x along a and y in the plane of a and b.", "The first three moduli are a polycrystal's, as Hill's means of Reuss's and Voigt's bounds, and they give the sound speeds and the Debye temperature. The hydrostatic bulk modulus is a single crystal's, in the limit of zero pressure. The minimum conductivity is Cahill's estimate of what vibrations alone would carry in the same solid fully disordered, at high temperature, and isn't the crystal's.", "An elastically stable crystal can still have unstable vibrations.", "The remaining notes are on the crystal's structure and ground state.", "The gap in r²SCAN is typically 20 to 30% too narrow, by our tests."], "structure": {"cell": {"a": 6.145, "b": 8.923, "c": 8.942, "alpha": 63.99, "beta": 84.44, "gamma": 88.69}, "sites": [["Ca", "2i", 0.0974, 0.2081, 0.4298], ["Ca", "2i", 0.2065, 0.4211, 0.6431], ["Ca", "2i", 0.2446, 0.0168, 0.043], ["Ca", "2i", 0.3291, 0.6003, 0.1837], ["Ca", "2i", 0.4027, 0.8483, 0.7467], ["Mo", "2i", 0.0846, 0.3509, 0.0253], ["Mo", "2i", 0.3756, 0.7874, 0.4211], ["N", "2i", 0.0129, 0.5497, 0.8165], ["N", "2i", 0.0916, 0.8197, 0.9591], ["N", "2i", 0.134, 0.6756, 0.4015], ["N", "2i", 0.2619, 0.9516, 0.4759], ["N", "2i", 0.3685, 0.291, 0.0296], ["N", "2i", 0.4569, 0.1226, 0.7834], ["N", "2i", 0.457, 0.3579, 0.4117]], "relaxed_in": "r²SCAN", "starting_structure": "a guess, made by putting other elements into another crystal's structure, and relaxing or resizing it with learned potentials"}, "values": {"bulk_modulus_GPa": 84.6, "shear_modulus_GPa": 41.8, "young_modulus_GPa": 108, "poisson_ratio": 0.29, "elastically_stable": true, "elastic_constants_GPa": {"C11": 165, "C12": 48.1, "C13": 55.8, "C22": 153, "C23": 56.3, "C33": 143, "C44": 41.5, "C55": 32.2, "C66": 43.8, "C14": 9.2, "C15": 9.9, "C16": -9.7, "C24": -2.5, "C25": 9.4, "C26": -9.2, "C34": 10.6, "C35": 11.5, "C36": 3.9, "C45": 7.1, "C46": 3.0, "C56": 1.9}, "density_g_per_cm3": 3.71, "hydrostatic_bulk_modulus_GPa": 82.4, "bulk_modulus_bounds_GPa": [82.4, 86.8], "shear_modulus_bounds_GPa": [40.0, 43.5], "universal_anisotropy_index": 0.49, "bulk_over_shear_modulus": 2.02, "young_moduli_along_x_y_z_GPa": [134, 123, 108], "linear_compressibilities_along_x_y_z_per_TPa": [3.82, 4.06, 4.25], "longitudinal_sound_speed_km_per_s": 6.15, "transverse_sound_speed_km_per_s": 3.35, "mean_sound_speed_km_per_s": 3.74, "debye_temperature_K": 445, "minimum_lattice_thermal_conductivity_W_per_m_K": 1.1}, "ground_state": {"method": "r²SCAN", "program": "dft", "energy_above_hull_meV_per_atom": 11, "magnetic_order": "none"}, "run_times": {"this_property": ["r²SCAN relaxation in a fixed cell for the elastic constants, 13 runs (28 atoms, 48 k-points): from 21 s (3 steps) to 42 s (6 steps) on 16 vCPUs (AMD EPYC), summing to 7.2 min."]}}